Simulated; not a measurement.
{"formula": "BiMgO3", "space_group": "P2_1/c", "property": "orbital make-up of the electronic states", "method": {"name": "r²SCAN, with Löwdin's projections of the states", "program": "our DFT code", "known_error": "In our tests on 61 crystals, our DFT code and VASP agreed within 0.05 eV on a centre and 1 point on a share nine times in ten, but another choice of orbitals often changes a share by 10 to 60% of itself, and typically moves a centre by 0.1 eV, or by 0.3 for an early metal's d and 0.7 for a metal's p."}, "notes": ["Our DFT code projects the states on free atoms' orbitals, made orthogonal by Löwdin's method, and our own script averages over energy, so counts and shares are approximate.", "A shell's centre is the mean energy of the middle 80% of its filled states, over all its element's atoms, and its marks are the means around their 10% and 90% points. Its count includes its share of the bonds, so a formally empty shell has one too.", "What a shell has below the lowest energy that is counted, as in the 2s bands of N, O and F, is left out, so its count can be short.", "Energies are from the valence-band top, and states are counted down to −12 eV, or −17 for Bi 6s. A shell may have gaps between its marks, so its centre is a mean and needn't be a level. Weight in a distant band can pull a mark far out, and the centre too.", "The shares of the highest filled and the lowest empty state are means over any states that are degenerate with them. Those within 0.3 eV can differ, since a flatter band nearby can outweigh that state.", "The rest of the states lies in shells that aren't named, such as most elements' outer s, or in no orbital, as between the atoms. Most metals' empty p shells aren't projected on, so their neighbours' counts and shares take in part of that weight.", "These states are calculated without spin–orbit coupling, which would split Bi 6p.", "The remaining notes are on the crystal's structure and ground state.", "The gap in r²SCAN is typically 20 to 30% too narrow, by our tests.", "With spin–orbit coupling a gap in r²SCAN is usually too narrow, so it needn't be nearer the real one than the gap without."], "values": {"filled_shells": {"Bi 6s": {"electrons_per_atom": 1.4, "centre_eV": -8.87, "lower_mark_eV": -10.4, "upper_mark_eV": -1.7}, "Bi 6p": {"electrons_per_atom": 1.2, "centre_eV": -4.31, "lower_mark_eV": -5.5, "upper_mark_eV": -2.5}, "O 2p": {"electrons_per_atom": 5.1, "centre_eV": -2.75, "lower_mark_eV": -5.4, "upper_mark_eV": -1.0}}, "shares_within_0.3_eV_of_the_valence_band_top_percent": {"O 2p": 79, "Bi 6s": 17, "Bi 6p": 1, "the rest": 3}, "shares_within_0.3_eV_of_the_conduction_band_bottom_percent": {"O 2p": 53, "Bi 6s": 29, "Bi 6p": 11, "the rest": 8}, "shares_of_the_highest_filled_state_percent": {"O 2p": 80, "Bi 6s": 17, "the rest": 3}, "shares_of_the_lowest_empty_state_percent": {"O 2p": 50, "Bi 6s": 25, "Bi 6p": 16, "the rest": 9}}, "structure": {"cell": {"a": 5.603, "b": 5.657, "c": 9.811, "beta": 124.61}, "sites": [["Bi", "2a", 0, 0, 0], ["Bi", "2d", 0.5, 0, 0.5], ["Mg", "4e", 0.242, 0.0213, 0.7196], ["O", "4e", 0.1278, 0.1422, 0.4613], ["O", "4e", 0.2436, 0.6895, 0.3902], ["O", "4e", 0.4135, 0.1346, 0.2716]], "relaxed_in": "r²SCAN", "starting_structure": "a guess, made by putting other elements into another crystal's structure, and relaxing or resizing it with learned potentials"}, "ground_state": {"method": "r²SCAN", "program": "our DFT code", "energy_above_hull_meV_per_atom": 117, "magnetic_order": "none"}, "notes_on_the_results": {"notes": ["The remaining notes are on the crystal's structure and ground state.", "Another structure of this formula, one built by analogy with a form of BaBiO₃, in space group R-3, lies 18 meV per atom below the crystal."]}, "run_times": {"this_property": ["Our DFT code, r²SCAN single point with density of states (20 atoms, 75 k-points, 700-point k-mesh for the density of states): 23 s on 16 vCPUs (AMD EPYC)."]}}